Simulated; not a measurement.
{"material": "Cmc2₁ Mg₂PN₃(100) on Fm-3m PbSe(110)", "family": "junctions of semiconductors and insulators", "design": {"substrate": "PbSe", "film": "Mg2PN3", "fit": 1}, "method": "One abrupt interface between two stoichiometric slabs in vacuum, at 0 K, with the film strained to the substrate. Indices are on the axes of each space group's standard setting. Each crystal was relaxed beforehand in r²SCAN+rVV10 in VASP. The learned potential PET-MAD ranked its faces and endings, and with D3 chose the arrangement, and but for magnetic metals and some other magnets set the film's thinning and inner displacements and each slab's far face, which DFT holds as they are. r²SCAN+rVV10 in our DFT code (PAW, 480 eV, dipole correction) relaxed up to 6 Å on each side of the interface, and the same atoms of each slab alone, for up to three pairs of endings. The values are those of the pair with the highest work of separation less the cost of its two cuts, which is the potential's less what the bare slabs gain in DFT. Band edges are those of the unstrained bulk crystals in HSE06, plus any spin–orbit shift, lined up by the atoms' potentials in each slab's middle, and followed to the interface along any field there. The spin–orbit shifts of PbSe are HSE06's own, on that build. They're how far the whole zone's edges move, against the mean potential, when the coupling is turned on.", "check_against_measurements": {"summary": "The valence offsets were compared with published measurements on 103 pairs, whatever face was measured, and the conduction offsets on 40, many of them derived from measured gaps. They were 0.91 and 0.93 eV off (root mean square). Half of the valence offsets were within 0.38 eV, but 19 missed by over 1 eV, and the worst by 3.9 eV. Sorted afterwards, those with a face that is said to be made neutral by a partly filled plane, or with a warning of a field, did no better than predicting no change, and those with a gap of over 6 eV were about 1.2 eV off. The work and the dipole are unchecked. About a fifth of the library was added after this comparison: most of its magnets, ordered alloys and semimetals, every crystal of over 24 atoms, and those with Pr, Nd or a noble gas.", "properties": {"valence offset": {"bar": "missed, with a mean error in a change of 0.92 eV, against a bar of 0.35 and 1.76 for predicting no change", "least_change_taken_as_resolved": "0.95 eV"}, "conduction offset": {"bar": "missed, with a mean error in a change of 0.70 eV, against a bar of 0.35 and 1.42 for predicting no change", "least_change_taken_as_resolved": "0.95 eV"}}}, "known_limit": "Our DFT code often warns that a k-mesh, which is shifted off Γ, lacks the crystal's symmetry. For 107 bulk crystals with that warning, the HSE06 gaps were within 0.1 eV of VASP's. Its effect on the slabs is untested.", "warnings": ["Nothing tests how far the two crystals would react in time, or whether this interface could be grown. Other faces, endings or oxygen contents can give very different values."], "caution": "Some of these results are doubtful; see the notes after them.", "substrate": {"formula": "PbSe", "space_group": "Fm-3m", "lattice_lengths_A": [6.145, 6.145, 6.145], "face": "(110)", "cells_in_the_ending": 1, "outer_planes_before_relaxing": "PbSe, PbSe at 2.2 Å", "on_the_relaxed_bare_face": "each element's outermost atom lies at a depth of 0.0 Å for Se and 0.0 Å for Pb", "hse06_gap_eV": 0.15, "r2scan_rvv10_gap_without_spin_orbit_coupling_eV": 0.57, "spin_orbit_coupling_included": true, "bare_ionisation_energy_eV": 4.63, "bare_electron_affinity_eV": 4.48}, "film": {"formula": "Mg2PN3", "space_group": "Cmc2_1", "lattice_lengths_A": [9.699, 5.637, 4.687], "face": "(100)", "cells_in_the_ending": 1, "outer_planes_before_relaxing": "Mg₂N₂, P₂N₂ at 1.6 Å, Mg₂N₂ at 3.1 Å", "on_the_relaxed_bare_face": "each element's outermost atom lies at a depth of 0.0 Å for Mg, 0.1 Å for N and 1.5 Å for P", "note": "The lattice lengths are the unstrained crystal's, and the bare levels the strained film's.", "hse06_gap_eV": 5.15, "r2scan_rvv10_gap_without_spin_orbit_coupling_eV": 4.32, "spin_orbit_coupling_included": false, "bare_ionisation_energy_eV": 4.49, "bare_electron_affinity_eV": -0.65}, "fit": "4 cells of Mg₂PN₃(100) on 4 of PbSe(110), with [01-1] along [1-1-2], in 106.8 Å² and 280 atoms; the film is strained by +2.8% and −1.7% in the plane and −0.3% along its normal", "values": {"valence_offset_eV": -0.89, "conduction_offset_eV": 4.1, "work_of_separation_J_per_m2": 0.74, "shortest_distance_across_A": 2.34, "interface_dipole_eV": -1.03, "alignment": "straddling (type I), with the lower conduction edge in PbSe and the higher valence edge in PbSe"}, "standard_errors": {}, "definitions": {"valence_offset_eV": "The film's valence edge less the substrate's.", "conduction_offset_eV": "The film's conduction edge less the substrate's.", "work_of_separation_J_per_m2": "The energy to part the interface into two relaxed slabs, with the film still strained.", "shortest_distance_across_A": "The shortest distance between an atom of the substrate and one of the film.", "interface_dipole_eV": "How far joining raises the film's levels against the substrate's, from where a common vacuum level puts them."}, "search": ["the learned potential PET-MAD, with D3's dispersion, relaxed 32 placings, and has a work of separation of 0.75 J/m² for this one", "PbSe ends, before relaxing and in one cell of its face, in PbSe, PbSe at 2.2 Å", "Mg₂PN₃ ends, before relaxing and in one cell of its face, in Mg₂N₂, P₂N₂ at 1.6 Å, Mg₂N₂ at 3.1 Å"], "other_endings": [], "bonding": "shortest distance across 2.34 Å (N–Pb, the film's atom first); contacts within 1.17 times their covalent radii and 0.7 Å of both atoms' shortest: N–Pb 1.9 per nm² at 2.34–2.39 Å, Mg–Se 4.7 per nm² at 2.63–3.03 Å, Mg–Pb 1.9 per nm² at 3.03–3.32 Å", "structure": {"cell_A": [[4.345, 6.145, 0.0], [-13.036, 6.145, 0.0], [0.0, 0.0, 56.0]], "symbols": "Pb Se Pb Se Pb Se Pb Se Pb Se Pb Se Pb Se Pb Se Pb Se Pb Se Pb Se Pb Se Pb Se Pb Se Pb Se Pb Se Pb Se Pb Se Pb Se Pb Se Pb Se Pb Se Pb Se Pb Se Pb Se Pb Se Pb Se Pb Se Pb Se Pb Se Pb Se Pb Se Pb Se Pb Se Pb Se Pb Se Pb Se Pb Se Pb Se Pb Se Pb Se Pb Se Pb Se Pb Se Mg Mg N N P P N N N N Mg Mg Mg Mg N N P P N N N N Mg Mg Mg Mg N N P P N N N N Mg Mg Mg Mg N N P P N N N N Mg Mg Mg Mg N N P P N N N N Mg Mg Mg Mg N N P P N N N N Mg Mg Mg Mg N N P P N N N N Mg Mg Mg Mg N N P P N N N N Mg Mg Mg Mg N N P P N N N N Mg Mg Mg Mg N N P P N N N N Mg Mg Mg Mg N N P P N N N N Mg Mg Mg Mg N N P P N N N N Mg Mg Mg Mg N N P P N N N N Mg Mg Mg Mg N N P P N N N N Mg Mg Mg Mg N N P P N N N N Mg Mg Mg Mg N N P P N N N N Mg Mg", "substrate_atoms": 88, "positions_from_the_learned_potential_A": [[-8.69, 6.34, 7.17], [-8.69, 9.13, 7.13], [-6.52, 9.23, 9.07], [-6.52, 6.14, 9.1], [-8.69, 6.17, 11.48], [-8.69, 9.18, 11.48], [-6.52, 9.22, 13.56], [-6.52, 6.14, 13.56], [-8.69, 6.14, 15.74], [-8.69, 9.22, 15.74], [-6.52, 9.22, 17.91], [-6.52, 6.14, 17.91], [-8.69, 6.14, 20.08], [-8.69, 9.22, 20.08], [-6.52, 9.22, 22.25], [-6.52, 6.14, 22.25], [-8.57, 6.19, 24.33], [-8.68, 9.21, 24.4], [-6.61, 9.35, 26.91], [-6.53, 6.31, 26.59], [-8.37, 5.39, 29.62], [-8.55, 9.42, 29.01], [-4.34, 6.34, 7.17], [-4.35, 9.13, 7.13], [-6.52, 3.08, 9.07], [-2.17, 6.14, 9.1], [-4.34, 6.17, 11.48], [-4.34, 9.18, 11.48], [-6.52, 3.07, 13.56], [-2.17, 6.14, 13.56], [-4.35, 6.14, 15.74], [-4.35, 9.22, 15.74], [-6.52, 3.07, 17.91], [-2.17, 6.14, 17.91], [-4.35, 6.14, 20.08], [-4.35, 9.22, 20.08], [-2.17, 9.22, 22.25], [-2.17, 6.14, 22.25], [-4.39, 6.23, 24.4], [-4.32, 9.24, 24.37], [-6.45, 3.17, 26.57], [-2.13, 6.16, 26.6], [-4.32, 6.04, 28.54], [-4.3, 8.98, 28.66], [0.0, 0.2, 7.17], [-0.0, 2.99, 7.13], [2.17, 3.08, 9.07], [-10.86, 6.14, 9.1], [0.0, 0.03, 11.48], [0.0, 3.04, 11.48], [2.17, 3.07, 13.56], [-10.86, 6.14, 13.56], [0.0, 0.0, 15.74], [-0.0, 3.07, 15.74], [2.17, 3.07, 17.91], [-10.86, 6.14, 17.91], [-0.0, 0.0, 20.08], [-0.0, 3.07, 20.08], [2.17, 3.07, 22.25], [-10.86, 6.14, 22.25], [4.26, 6.12, 24.28], [0.06, 3.02, 24.39], [-10.68, 9.11, 27.01], [-10.67, 6.43, 28.46], [4.03, 6.14, 29.35], [-0.07, 3.08, 28.61], [0.0, 6.34, 7.17], [-4.35, 2.99, 7.13], [-2.18, 3.08, 9.07], [2.17, 6.14, 9.1], [0.0, 6.17, 11.48], [-4.34, 3.04, 11.48], [-2.17, 3.07, 13.56], [2.17, 6.14, 13.56], [0.0, 6.14, 15.74], [-4.35, 3.07, 15.74], [-2.17, 3.07, 17.91], [2.17, 6.14, 17.91], [-0.0, 6.14, 20.08], [-4.35, 3.07, 20.08], [-2.17, 3.07, 22.25], [2.17, 6.14, 22.25], [0.01, 6.04, 24.36], [-4.37, 3.07, 24.38], [-2.23, 2.93, 26.58], [2.09, 6.03, 26.53], [0.0, 5.95, 28.46], [-4.3, 3.11, 28.63], [-9.03, 5.2, 48.86], [-7.79, 7.98, 48.87], [-9.66, 7.17, 48.78], [-7.02, 5.46, 48.76], [-6.33, 6.0, 47.4], [-5.07, 8.8, 47.41], [-6.4, 7.72, 47.39], [-5.76, 10.35, 47.38], [-6.99, 5.46, 46.02], [-9.66, 7.15, 46.02], [-7.75, 7.95, 45.79], [-9.03, 5.13, 45.8], [-6.31, 5.91, 44.12], [-10.47, 7.18, 44.13], [-6.94, 7.9, 43.9], [-9.71, 4.7, 43.9], [-9.02, 5.24, 42.54], [-6.72, 3.42, 42.54], [-9.12, 6.95, 42.55], [-7.38, 4.97, 42.54], [-9.71, 4.7, 41.19], [-6.94, 7.9, 41.18], [-10.47, 7.18, 40.96], [-6.31, 5.91, 40.97], [-9.02, 5.14, 39.28], [-7.76, 7.95, 39.29], [-9.66, 7.13, 39.07], [-6.99, 5.47, 39.07], [-6.31, 6.01, 37.71], [-5.09, 8.79, 37.71], [-6.41, 7.72, 37.71], [-5.75, 10.35, 37.71], [-6.99, 5.47, 36.35], [-9.66, 7.13, 36.35], [-7.78, 7.96, 36.15], [-9.04, 5.13, 36.1], [-6.33, 5.92, 34.49], [-10.41, 7.17, 34.41], [-7.03, 7.9, 34.28], [-9.75, 4.71, 34.18], [-9.01, 5.22, 32.83], [-6.68, 3.41, 32.91], [-9.12, 6.93, 32.72], [-7.37, 4.97, 32.93], [-9.6, 4.56, 31.45], [-6.77, 7.87, 31.6], [-10.55, 7.42, 31.17], [-6.12, 5.89, 31.54], [-2.51, 2.13, 48.86], [-1.28, 4.91, 48.87], [-3.14, 4.09, 48.78], [-0.5, 2.39, 48.76], [0.19, 2.93, 47.4], [1.45, 5.73, 47.41], [0.12, 4.64, 47.39], [0.76, 7.28, 47.38], [-0.47, 2.39, 46.02], [-3.14, 4.07, 46.02], [-1.23, 4.87, 45.79], [-2.51, 2.06, 45.8], [0.21, 2.83, 44.12], [-3.96, 4.11, 44.13], [-0.42, 4.83, 43.9], [-3.19, 1.63, 43.9], [-2.51, 2.17, 42.54], [-0.2, 0.34, 42.54], [-2.6, 3.88, 42.55], [-0.86, 1.9, 42.54], [-3.19, 1.63, 41.19], [-0.42, 4.83, 41.18], [-3.95, 4.1, 40.96], [0.21, 2.84, 40.97], [-2.51, 2.07, 39.28], [-1.24, 4.87, 39.29], [-3.14, 4.06, 39.07], [-0.48, 2.4, 39.07], [0.21, 2.94, 37.71], [1.43, 5.72, 37.71], [0.11, 4.65, 37.71], [0.77, 7.27, 37.71], [-0.47, 2.39, 36.35], [-3.14, 4.06, 36.35], [-1.23, 4.87, 36.1], [-2.49, 2.08, 36.15], [0.26, 2.8, 34.41], [-3.95, 4.12, 34.43], [-0.37, 4.81, 34.22], [-3.11, 1.63, 34.25], [-2.46, 2.17, 32.86], [-0.14, 0.34, 32.84], [-2.55, 3.89, 32.86], [-0.79, 1.91, 32.76], [-3.19, 1.62, 31.53], [-0.48, 5.07, 31.48], [-3.87, 3.94, 31.22], [0.09, 3.11, 31.22], [-10.11, 9.81, 48.86], [-0.19, 0.3, 48.87], [2.29, 5.63, 48.78], [-8.11, 10.07, 48.76], [-7.41, 10.61, 47.4], [-10.5, 7.26, 47.41], [-11.83, 6.18, 47.39], [1.85, 2.67, 47.38], [-8.08, 10.07, 46.02], [2.29, 5.61, 46.02], [-0.15, 0.27, 45.79], [-10.11, 9.74, 45.8], [-7.4, 10.52, 44.12], [1.48, 5.64, 44.13], [-12.37, 6.36, 43.9], [-10.8, 9.31, 43.9], [-10.11, 9.85, 42.54], [-7.8, 8.03, 42.54], [2.83, 5.42, 42.55], [-8.46, 9.58, 42.54], [-10.79, 9.31, 41.19], [-12.37, 6.36, 41.18], [1.48, 5.64, 40.96], [-7.4, 10.52, 40.97], [-10.11, 9.75, 39.28], [-0.15, 0.27, 39.29], [2.29, 5.6, 39.07], [-8.08, 10.08, 39.07], [-7.4, 10.62, 37.71], [-10.52, 7.26, 37.71], [-11.84, 6.19, 37.71], [1.86, 2.67, 37.71], [-8.08, 10.08, 36.35], [2.29, 5.6, 36.35], [-0.15, 0.28, 36.11], [-10.11, 9.74, 36.14], [-7.44, 10.5, 34.41], [1.51, 5.66, 34.47], [-12.34, 6.41, 34.22], [-10.72, 9.29, 34.26], [-10.12, 9.86, 32.86], [-7.77, 8.0, 32.84], [2.89, 5.43, 32.9], [-8.47, 9.55, 32.78], [2.09, 3.29, 31.56], [-12.28, 6.24, 31.5], [1.45, 5.67, 31.45], [-7.28, 10.31, 31.24], [-3.59, 6.73, 48.86], [-6.71, 3.37, 48.87], [-4.23, 8.7, 48.78], [-1.59, 7.0, 48.76], [-0.89, 7.54, 47.4], [-3.98, 4.19, 47.41], [-5.31, 3.11, 47.39], [-4.67, 5.74, 47.38], [-1.56, 7.0, 46.02], [-4.23, 8.68, 46.02], [-6.66, 3.34, 45.79], [-3.6, 6.67, 45.8], [-0.88, 7.44, 44.12], [-5.04, 8.71, 44.13], [-5.85, 3.29, 43.9], [-4.28, 6.24, 43.9], [-3.59, 6.78, 42.54], [-1.28, 4.95, 42.54], [-3.69, 8.49, 42.55], [-1.95, 6.51, 42.54], [-4.28, 6.24, 41.19], [-5.86, 3.29, 41.18], [-5.04, 8.71, 40.96], [-0.88, 7.44, 40.97], [-3.59, 6.67, 39.28], [-6.67, 3.34, 39.29], [-4.22, 8.67, 39.07], [-1.56, 7.0, 39.07], [-0.88, 7.55, 37.71], [-4.0, 4.19, 37.71], [-5.32, 3.11, 37.71], [-4.66, 5.74, 37.71], [-1.56, 7.0, 36.35], [-4.23, 8.67, 36.35], [-6.68, 3.35, 36.14], [-3.6, 6.67, 36.1], [-0.82, 7.49, 34.5], [-5.08, 8.7, 34.42], [-5.85, 3.31, 34.3], [-4.33, 6.22, 34.2], [-3.56, 6.78, 32.87], [-1.26, 5.01, 32.89], [-3.66, 8.48, 32.9], [-1.93, 6.54, 33.01], [-4.14, 6.21, 31.46], [-5.81, 3.34, 31.58], [-4.89, 8.57, 31.22], [-0.86, 7.47, 31.4]], "relaxed_positions_A": [[-8.69, 6.34, 7.17], [-8.69, 9.13, 7.13], [-6.52, 9.23, 9.07], [-6.52, 6.14, 9.1], [-8.69, 6.17, 11.48], [-8.69, 9.18, 11.48], [-6.52, 9.22, 13.56], [-6.52, 6.14, 13.56], [-8.69, 6.14, 15.74], [-8.69, 9.22, 15.74], [-6.52, 9.22, 17.91], [-6.52, 6.14, 17.91], [-8.69, 6.14, 20.08], [-8.69, 9.22, 20.08], [-6.52, 9.22, 22.25], [-6.52, 6.14, 22.25], [-8.55, 6.17, 24.35], [-8.68, 9.21, 24.36], [-6.59, 9.39, 26.89], [-6.52, 6.33, 26.58], [-8.39, 5.39, 29.61], [-8.55, 9.39, 28.98], [-4.34, 6.34, 7.17], [-4.35, 9.13, 7.13], [-6.52, 3.08, 9.07], [-2.17, 6.14, 9.1], [-4.34, 6.17, 11.48], [-4.34, 9.18, 11.48], [-6.52, 3.07, 13.56], [-2.17, 6.14, 13.56], [-4.35, 6.14, 15.74], [-4.35, 9.22, 15.74], [-6.52, 3.07, 17.91], [-2.17, 6.14, 17.91], [-4.35, 6.14, 20.08], [-4.35, 9.22, 20.08], [-2.17, 9.22, 22.25], [-2.17, 6.14, 22.25], [-4.39, 6.22, 24.41], [-4.32, 9.25, 24.36], [-6.44, 3.18, 26.57], [-2.13, 6.16, 26.61], [-4.3, 6.03, 28.56], [-4.3, 8.97, 28.63], [0.0, 0.2, 7.17], [-0.0, 2.99, 7.13], [2.17, 3.08, 9.07], [-10.86, 6.14, 9.1], [0.0, 0.03, 11.48], [0.0, 3.04, 11.48], [2.17, 3.07, 13.56], [-10.86, 6.14, 13.56], [0.0, 0.0, 15.74], [0.0, 3.07, 15.74], [2.17, 3.07, 17.91], [-10.86, 6.14, 17.91], [0.0, 0.0, 20.08], [0.0, 3.07, 20.08], [2.17, 3.07, 22.25], [-10.86, 6.14, 22.25], [4.25, 6.11, 24.28], [0.04, 3.03, 24.36], [-10.66, 9.06, 26.99], [-10.72, 6.36, 28.36], [4.0, 6.12, 29.35], [-0.04, 3.07, 28.58], [0.0, 6.34, 7.17], [-4.35, 2.99, 7.13], [-2.18, 3.08, 9.07], [2.17, 6.14, 9.1], [0.0, 6.17, 11.48], [-4.34, 3.04, 11.48], [-2.17, 3.07, 13.56], [2.17, 6.14, 13.56], [0.0, 6.14, 15.74], [-4.35, 3.07, 15.74], [-2.17, 3.07, 17.91], [2.17, 6.14, 17.91], [0.0, 6.14, 20.08], [-4.35, 3.07, 20.08], [-2.17, 3.07, 22.25], [2.17, 6.14, 22.25], [0.0, 6.05, 24.37], [-4.36, 3.08, 24.36], [-2.2, 2.91, 26.56], [2.1, 6.02, 26.52], [-0.0, 5.96, 28.47], [-4.28, 3.08, 28.6], [-9.03, 5.2, 48.86], [-7.79, 7.98, 48.87], [-9.66, 7.17, 48.78], [-7.02, 5.46, 48.75], [-6.33, 6.0, 47.4], [-5.07, 8.8, 47.41], [-6.4, 7.72, 47.38], [-5.76, 10.35, 47.38], [-6.99, 5.46, 46.01], [-9.66, 7.15, 46.02], [-7.75, 7.95, 45.79], [-9.03, 5.14, 45.8], [-6.31, 5.91, 44.12], [-10.48, 7.18, 44.13], [-6.94, 7.9, 43.9], [-9.71, 4.7, 43.9], [-9.03, 5.25, 42.54], [-6.72, 3.42, 42.54], [-9.12, 6.96, 42.54], [-7.38, 4.97, 42.54], [-9.71, 4.7, 41.18], [-6.94, 7.9, 41.18], [-10.47, 7.18, 40.96], [-6.31, 5.91, 40.97], [-9.03, 5.14, 39.28], [-7.76, 7.95, 39.29], [-9.66, 7.13, 39.06], [-7.0, 5.47, 39.07], [-6.31, 6.01, 37.71], [-5.09, 8.8, 37.71], [-6.41, 7.72, 37.71], [-5.75, 10.35, 37.71], [-6.99, 5.47, 36.35], [-9.66, 7.13, 36.35], [-7.79, 7.97, 36.16], [-9.04, 5.13, 36.11], [-6.34, 5.93, 34.5], [-10.42, 7.17, 34.41], [-7.04, 7.91, 34.28], [-9.75, 4.71, 34.17], [-9.02, 5.23, 32.82], [-6.69, 3.42, 32.9], [-9.14, 6.93, 32.71], [-7.38, 4.98, 32.93], [-9.6, 4.57, 31.44], [-6.78, 7.85, 31.59], [-10.57, 7.42, 31.19], [-6.11, 5.87, 31.55], [-2.51, 2.13, 48.86], [-1.28, 4.91, 48.87], [-3.14, 4.09, 48.78], [-0.5, 2.39, 48.75], [0.19, 2.93, 47.4], [1.45, 5.73, 47.41], [0.12, 4.65, 47.38], [0.76, 7.28, 47.38], [-0.48, 2.39, 46.01], [-3.14, 4.08, 46.02], [-1.23, 4.88, 45.79], [-2.51, 2.06, 45.8], [0.21, 2.84, 44.12], [-3.96, 4.11, 44.13], [-0.42, 4.83, 43.9], [-3.19, 1.63, 43.9], [-2.51, 2.17, 42.54], [-0.2, 0.35, 42.54], [-2.61, 3.88, 42.54], [-0.86, 1.9, 42.54], [-3.19, 1.63, 41.18], [-0.43, 4.83, 41.18], [-3.96, 4.11, 40.96], [0.21, 2.84, 40.97], [-2.51, 2.07, 39.28], [-1.24, 4.88, 39.29], [-3.14, 4.06, 39.06], [-0.48, 2.4, 39.07], [0.21, 2.94, 37.71], [1.43, 5.72, 37.71], [0.11, 4.65, 37.71], [0.77, 7.28, 37.71], [-0.48, 2.4, 36.35], [-3.14, 4.06, 36.35], [-1.23, 4.87, 36.1], [-2.49, 2.08, 36.15], [0.26, 2.8, 34.41], [-3.96, 4.12, 34.43], [-0.37, 4.82, 34.2], [-3.11, 1.63, 34.25], [-2.46, 2.17, 32.86], [-0.15, 0.34, 32.83], [-2.56, 3.89, 32.86], [-0.8, 1.91, 32.75], [-3.21, 1.63, 31.54], [-0.51, 5.06, 31.45], [-3.87, 3.92, 31.22], [0.08, 3.11, 31.21], [-10.11, 9.81, 48.86], [-0.19, 0.3, 48.87], [2.29, 5.63, 48.78], [-8.11, 10.07, 48.75], [-7.41, 10.61, 47.4], [-10.5, 7.27, 47.41], [-11.83, 6.18, 47.38], [1.85, 2.67, 47.38], [-8.08, 10.07, 46.01], [2.29, 5.61, 46.02], [-0.15, 0.27, 45.79], [-10.12, 9.75, 45.8], [-7.4, 10.52, 44.12], [1.47, 5.64, 44.13], [-12.37, 6.36, 43.9], [-10.8, 9.31, 43.9], [-10.11, 9.85, 42.54], [-7.8, 8.03, 42.54], [2.83, 5.42, 42.54], [-8.46, 9.58, 42.54], [-10.8, 9.31, 41.18], [-12.37, 6.37, 41.18], [1.48, 5.64, 40.96], [-7.4, 10.52, 40.97], [-10.11, 9.75, 39.28], [-0.16, 0.27, 39.29], [2.29, 5.6, 39.06], [-8.08, 10.08, 39.07], [-7.4, 10.62, 37.71], [-10.52, 7.26, 37.71], [-11.84, 6.19, 37.71], [1.86, 2.67, 37.71], [-8.08, 10.08, 36.35], [2.29, 5.6, 36.35], [-0.15, 0.28, 36.11], [-10.11, 9.74, 36.14], [-7.44, 10.49, 34.41], [1.51, 5.66, 34.47], [-12.36, 6.41, 34.21], [-10.72, 9.3, 34.25], [-10.12, 9.86, 32.85], [-7.78, 8.0, 32.83], [2.88, 5.43, 32.89], [-8.47, 9.55, 32.77], [2.08, 3.3, 31.54], [-12.29, 6.24, 31.47], [1.43, 5.68, 31.46], [-7.28, 10.32, 31.24], [-3.6, 6.74, 48.86], [-6.71, 3.37, 48.87], [-4.23, 8.7, 48.78], [-1.59, 7.0, 48.75], [-0.9, 7.54, 47.4], [-3.99, 4.19, 47.41], [-5.31, 3.11, 47.38], [-4.67, 5.74, 47.38], [-1.56, 7.0, 46.01], [-4.23, 8.68, 46.02], [-6.67, 3.34, 45.79], [-3.6, 6.67, 45.8], [-0.88, 7.44, 44.12], [-5.04, 8.72, 44.13], [-5.86, 3.29, 43.9], [-4.28, 6.24, 43.9], [-3.59, 6.78, 42.54], [-1.29, 4.96, 42.54], [-3.69, 8.49, 42.54], [-1.95, 6.51, 42.54], [-4.28, 6.24, 41.18], [-5.86, 3.29, 41.18], [-5.04, 8.72, 40.96], [-0.88, 7.45, 40.97], [-3.59, 6.68, 39.28], [-6.67, 3.34, 39.29], [-4.23, 8.67, 39.06], [-1.56, 7.01, 39.07], [-0.88, 7.55, 37.71], [-4.0, 4.19, 37.71], [-5.32, 3.11, 37.71], [-4.66, 5.74, 37.71], [-1.56, 7.0, 36.35], [-4.23, 8.67, 36.35], [-6.68, 3.35, 36.14], [-3.59, 6.67, 36.1], [-0.82, 7.49, 34.5], [-5.08, 8.7, 34.42], [-5.86, 3.3, 34.28], [-4.33, 6.23, 34.17], [-3.56, 6.79, 32.85], [-1.27, 5.01, 32.87], [-3.67, 8.49, 32.89], [-1.93, 6.55, 33.0], [-4.12, 6.22, 31.42], [-5.83, 3.37, 31.55], [-4.91, 8.58, 31.21], [-0.89, 7.48, 31.38]], "largest_force_eV_per_A": 0.065}, "notes_on_the_results": {"warnings": ["Spin–orbit coupling may close or invert PbSe's gap, so its edges may be out by a few tenths of an eV.", "The joined cell has rearranged, moving an atom of Se in PbSe by 1.8 Å, and another search could end elsewhere.", "The comparison with measurements had no search of the whole zone, and took every spin–orbit shift from r²SCAN, so it doesn't test how the edges of PbSe are found here."]}, "run_times": ["structure search with the learned potential PET-MAD and D3 (280 atoms): 1,020 s on 16 vCPUs (AMD EPYC).", "r²SCAN+rVV10 potentials and edges of a bulk crystal in our DFT code, 2 runs (2 to 12 atoms): 4 to 14 s each on 16 vCPUs (AMD EPYC, Intel Xeon).", "HSE06 band edges of a bulk crystal in our DFT code, 2 runs (2 to 12 atoms): 6 to 14 s each on 16 vCPUs (AMD EPYC).", "r²SCAN+rVV10 relaxation of a slab in our DFT code, 3 runs (88 to 280 atoms): 68 to 1,591 s each on 16 vCPUs (Intel Xeon).", "r²SCAN+rVV10 single point of a slab in our DFT code, 3 runs (88 to 280 atoms): 128 to 806 s each on 16 vCPUs (Intel Xeon).", "HSE06 band edges of PbSe, at listed points and over the zone, in our DFT code (2 atoms): 9 s on 16 vCPUs (Intel Xeon).", "HSE06 band edges of PbSe over the zone, without and with spin–orbit coupling, each started from r²SCAN, in our DFT code (2 atoms): 41 s on 16 vCPUs (Intel Xeon).", "HSE06 band edges of Mg₂PN₃, at listed points and over the zone, in our DFT code (12 atoms): 14 s on 16 vCPUs (AMD EPYC)."]}